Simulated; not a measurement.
{"formula": "TlAsOF4", "space_group": "P2_1/c", "property": "orbital make-up of the electronic states", "method": {"name": "r²SCAN, with Löwdin's projections of the states", "program": "our DFT code", "known_error": "In our tests on 61 crystals, our DFT code and VASP agreed within 0.05 eV on a centre and 1 point on a share nine times in ten, but another choice of orbitals often changes a share by 10 to 60% of itself, and typically moves a centre by 0.1 eV, or by 0.3 for an early metal's d and 0.7 for a metal's p."}, "notes": ["Our DFT code projects the states on free atoms' orbitals, made orthogonal by Löwdin's method, and our own script averages over energy, so counts and shares are approximate.", "A shell's centre is the mean energy of the middle 80% of its filled states, over all its element's atoms, and its marks are the means around their 10% and 90% points. Its count includes its share of the bonds, so a formally empty shell has one too.", "What a shell has below the lowest energy that is counted, as in the 2s bands of N, O and F, is left out, so its count can be short.", "Energies are from the valence-band top, and states are counted down to −12 eV, or −17 for Tl 6s and As 4s. A shell may have gaps between its marks, so its centre is a mean and needn't be a level. Weight in a distant band can pull a mark far out, and the centre too.", "The shares of the highest filled and the lowest empty state are means over any states that are degenerate with them. Those within 0.3 eV can differ, since a flatter band nearby can outweigh that state.", "The rest of the states lies in shells that aren't named, such as most elements' outer s, or in no orbital, as between the atoms.", "These states are calculated without spin–orbit coupling, which would split Tl 6p.", "The remaining notes are on the crystal's structure and ground state.", "The gap of a halide in r²SCAN is typically 25 to 35% too narrow, by our tests."], "values": {"filled_shells": {"Tl 6s": {"electrons_per_atom": 1.9, "centre_eV": -1.2, "lower_mark_eV": -4.1, "upper_mark_eV": -0.1}, "Tl 6p": {"electrons_per_atom": 0.3, "centre_eV": -3.24, "lower_mark_eV": -5.8, "upper_mark_eV": -0.9}, "As 4s": {"electrons_per_atom": 0.7, "centre_eV": -9.71, "lower_mark_eV": -10.3, "upper_mark_eV": -8.0}, "As 4p": {"electrons_per_atom": 1.0, "centre_eV": -5.71, "lower_mark_eV": -6.3, "upper_mark_eV": -3.8}, "O 2p": {"electrons_per_atom": 4.9, "centre_eV": -2.12, "lower_mark_eV": -6.2, "upper_mark_eV": -0.2}, "F 2p": {"electrons_per_atom": 5.5, "centre_eV": -3.25, "lower_mark_eV": -6.1, "upper_mark_eV": -1.8}}, "shares_within_0.3_eV_of_the_valence_band_top_percent": {"O 2p": 46, "Tl 6s": 37, "F 2p": 14, "Tl 6p": 1, "the rest": 1}, "shares_within_0.3_eV_of_the_conduction_band_bottom_percent": {"As 4s": 32, "Tl 6p": 26, "F 2p": 23, "O 2p": 8, "Tl 6s": 1, "As 4p": 1, "the rest": 10}, "shares_of_the_highest_filled_state_percent": {"Tl 6s": 49, "O 2p": 31, "F 2p": 18, "Tl 6p": 1, "the rest": 1}, "shares_of_the_lowest_empty_state_percent": {"Tl 6p": 31, "As 4s": 28, "F 2p": 21, "O 2p": 7, "As 4p": 1, "Tl 6s": 1, "the rest": 11}}, "structure": {"cell": {"a": 5.171, "b": 5.997, "c": 14.779, "beta": 107.79}, "sites": [["Tl", "4e", 0.1604, 0.1373, 0.1478], ["As", "4e", 0.4891, 0.1192, 0.4221], ["O", "4e", 0.3062, 0.1005, 0.5075], ["F", "4e", 0.2726, 0.5754, 0.8432], ["F", "4e", 0.2797, 0.17, 0.8561], ["F", "4e", 0.2928, 0.6659, 0.5154], ["F", "4e", 0.3187, 0.62, 0.1577]], "relaxed_in": "r²SCAN", "starting_structure": "a guess, made by putting other elements into another crystal's structure, and relaxing or resizing it with learned potentials"}, "ground_state": {"method": "r²SCAN", "program": "our DFT code", "energy_above_hull_meV_per_atom": 0, "magnetic_order": "none"}, "run_times": {"this_property": ["Our DFT code, r²SCAN single point with density of states (28 atoms, 75 k-points, 440-point k-mesh for the density of states): 1.8 min on 16 vCPUs (Intel Xeon)."]}}